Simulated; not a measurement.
{"property": "segregation of a dopant, solute or vacancy to a planar fault", "host": "Ru", "host_structure": "hcp", "fault": "I1 stacking fault on (0 0 0 1)", "guest": "interstitial B", "series": ["Interstitials at the I1 stacking fault on (0 0 0 1) in hcp Ru"], "definition": "A segregation energy is that of the cell with the guest at a site, less that with it at the reference, 11.7 Å from the fault's middle. A negative one means that the fault binds the guest.", "method": "r²SCAN, with plane waves and PAW, in a fixed periodic cell of 132 sites, in which the faults lie 23 Å apart and the guest 9.4 Å from its images. The learned potential PET-MAD, which knows no charge, relaxed 12 starts, in the empty spheres near the fault and far from it. r²SCAN relaxed every atom from 3 starts, among them the potential's lowest forms, keeping each start's symmetry. The plane waves faded out smoothly about a cutoff of 450 eV, with Gaussian smearing of 0.2 eV, and energies are taken to zero width. It was relaxed on 4×4×1 k-points, and its energy is on 7×7×2. The DFT code's search for lower electronic states ran on each final structure, on the coarser mesh, and included magnetic ones. PBEsol and RPBE repeated the main sites as single points on r²SCAN's structures, at 360 and 360 eV. The structures were scaled by 0.996 for PBEsol and 1.011 for RPBE, which brings the pure host to that functional's own volume. There is no spin–orbit coupling, and no vibration or temperature. Neighbours are listed out to 3.22 Å, or to 1.22 times the nearest one's distance if that is more.", "known_errors": "These segregation energies haven't been checked against measurements. Wider or longer cells, or denser k-meshes, moved the energies of ten substitutional solutes in nonmagnetic elemental metals by 0.005 eV (5%) on average, and at most by 0.02. Larger cells weren't tried in compounds. A search with three times the starts and no symmetry changed one of 13 cases drawn at random, none of them an interstitial, by over 0.01 eV. That was Ni in TiN, by 0.06, which can leave its site in several directions. A metal's expansion is an estimate, corrected by the finer mesh's stress and a guessed stiffness, and can differ by 0.05 Å from its relaxed structure's.", "segregation_energy_on_the_lowest_site_found_in_the_fault's_own_layers_eV": {"r2SCAN": -0.854, "PBEsol": -0.819, "RPBE": -0.773}, "agreement": "The methods agree on the sign. They span 0.081, or 10% of their mean size.", "sites": [{"height_ang": 0.95, "segregation_energy_eV": {"r2SCAN": -0.854, "PBEsol": -0.819, "RPBE": -0.773}, "r2SCAN": {"neighbours_ang": "3 Ru at 2.012, 3 Ru at 2.073, 1 Ru at 3.152", "bader_charge_e": -0.12, "segregation_on_the_coarser_mesh_eV": -0.841}}, {"height_ang": -3.22, "segregation_energy_eV": {"r2SCAN": -0.005}, "r2SCAN": {"neighbours_ang": "3 Ru at 2.009, 3 Ru at 2.018", "bader_charge_e": -0.1, "segregation_on_the_coarser_mesh_eV": -0.003}}, {"height_ang": -11.74, "role": "the reference", "stands_at_eV": 0.0, "r2SCAN": {"neighbours_ang": "6 Ru at 2.017", "bader_charge_e": -0.12}}], "relaxation_volume_at_the_reference_from_the_cell's_pressure_r2SCAN_ang3": 8.7, "clean_fault_r2SCAN": {"energy_mJ_per_m2": 353, "expansion_along_the_normal_ang": 0.04, "volume_for_each_site_ang3": 13.52}, "perfect_crystal_r2SCAN": {"space_group": "P6_3/mmc (194)", "unstrained_cell_to_which_the_indices_refer": {"a_ang": 2.704, "b_ang": 2.704, "c_ang": 4.263, "alpha": 90.0, "beta": 90.0, "gamma": 120.0}, "bulk_modulus_at_fixed_shape_and_sites_GPa": 338}, "structures_r2SCAN": {"about": "The atoms are those nearest the guest, in Å from it, with z along the fault's normal.", "cell_ang": [[8.113, -4.684, 0.0], [0.0, 9.368, 0.0], [-1.352, 0.781, 23.483]], "at_a_height_of_0.95_ang": ["B 0.000 0.000 0.000", "Ru -1.485 0.857 -1.051", "Ru -0.002 -1.718 -1.048", "Ru 1.487 0.861 -1.048", "Ru 1.416 -0.818 1.270", "Ru -1.422 -0.816 1.271", "Ru -0.004 1.640 1.271", "Ru 0.004 -0.003 -3.152", "Ru 0.004 3.150 -0.977", "Ru -2.726 -1.579 -0.977", "Ru 2.734 -1.578 -0.975", "Ru 2.714 1.572 1.230", "Ru -0.004 -3.136 1.230", "Ru -2.722 1.572 1.230", "Ru -0.005 -1.568 3.348", "Ru 1.355 0.788 3.348", "Ru -1.367 0.789 3.348", "Ru -2.712 -0.011 -3.143", "Ru -1.346 2.354 -3.143", "Ru 1.358 2.355 -3.143", "Ru -1.360 -2.353 -3.143", "Ru 2.723 -0.009 -3.142", "Ru 1.369 -2.353 -3.142", "Ru -2.718 3.116 -0.947", "Ru 4.060 0.790 -0.947", "Ru 1.346 -3.911 -0.947", "Ru 2.702 -3.112 1.222", "Ru -2.710 -3.113 1.221", "Ru 1.341 3.903 1.221", "Ru -1.348 3.903 1.221"], "at_the_reference": ["B 0.000 0.000 0.000", "Ru -1.445 0.834 1.129", "Ru 1.445 -0.834 -1.129", "Ru -1.450 -0.834 -1.130", "Ru -0.003 1.672 -1.130", "Ru 0.003 -1.672 1.130", "Ru 1.450 0.834 1.130", "Ru -2.723 -1.575 1.081", "Ru 2.723 1.575 -1.081", "Ru -0.003 -3.146 -1.081", "Ru 0.003 3.146 1.081", "Ru 2.728 -1.575 1.082", "Ru -2.728 1.575 -1.082", "Ru -1.355 -0.791 3.217", "Ru -0.007 -1.569 -3.217", "Ru 0.007 1.569 3.217", "Ru 1.355 0.791 -3.217", "Ru 1.370 -0.791 3.218", "Ru -1.370 0.791 -3.218", "Ru 4.054 -0.787 -1.069", "Ru -2.709 3.117 1.069", "Ru 2.709 -3.117 -1.069", "Ru -4.054 0.787 1.069", "Ru -1.348 3.909 -1.068", "Ru 1.348 -3.909 1.068", "Ru 2.716 -1.568 -3.239", "Ru -2.716 1.568 3.239", "Ru 2.733 1.568 3.239", "Ru -0.008 3.151 -3.239", "Ru 0.008 -3.151 3.239"]}, "run_times": ["r²SCAN relaxation of the perfect crystal, in the DFT code (2 atoms): 19 s on 8 vCPUs (AMD EPYC).", "r²SCAN relaxation of a fault, with single points of it and of the perfect crystal, in the DFT code (11 atoms): 214 s on 16 vCPUs (AMD EPYC).", "a search of a guest's sites and forms on the learned potential PET-MAD (132 atoms): 93 s on 16 vCPUs (AMD EPYC).", "r²SCAN runs of the wide cell without a guest, in the DFT code, 2 runs (132 atoms): 204 to 324 s each on 16 vCPUs (AMD EPYC, Intel Xeon).", "r²SCAN relaxation and single point of a guest at one site, in the DFT code, 3 runs (133 atoms): 1,831 to 2,505 s each on 16 vCPUs (AMD EPYC).", "PBEsol search for the perfect crystal's volume, in the DFT code (2 atoms): 7 s on 8 vCPUs (AMD EPYC).", "PBEsol single points on r²SCAN's structures, in the DFT code, 2 runs (133 atoms): 548 to 1,023 s each on 16 vCPUs (AMD EPYC).", "RPBE search for the perfect crystal's volume, in the DFT code (2 atoms): 9 s on 8 vCPUs (AMD EPYC).", "RPBE single points on r²SCAN's structures, in the DFT code, 2 runs (133 atoms): 793 to 1,524 s each on 16 vCPUs (AMD EPYC, Intel Xeon)."]}